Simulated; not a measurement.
{"formula": "NaCmCl4", "space_group": "P-1", "property": "Bader charges", "method": {"name": "r²SCAN+rVV10, with Bader's analysis of the density", "program": "our DFT code", "known_error": "In our tests on over 100 crystals, our DFT code's and VASP's mean charges of an element differed by 0.01 e in the median, and by about 0.3 e at most, in perchlorates, where our DFT code's match a calculation with all the electrons."}, "notes": ["A Bader charge is not an oxidation state: in a salt it's usually smaller, and in an alloy it also counts how the atoms share the space.", "Our own script averages the atoms' charges, and gives any maximum of the density on a bond between two like atoms of a non-metal or metalloid to those atoms.", "The values leave out spin–orbit coupling.", "The remaining notes are on the crystal's structure and ground state.", "Nearly all the compounds of Cm from which the hull is built are copies of like elements' compounds, so a missing competing phase is likelier than usual.", "The gap of a halide in r²SCAN+rVV10 is typically 25 to 35% too narrow, by our tests.", "With spin–orbit coupling a gap in r²SCAN+rVV10 is usually too narrow, so it needn't be nearer the real one than the gap without.", "r²SCAN+rVV10 can choose the wrong magnetic order, or give one to a crystal that really has none."], "values": {"mean_charges_e": {"Na": 0.9, "Cm": 2.07, "Cl": -0.74}, "mean_basin_volumes_Å3": {"Na": 9.5, "Cm": 18.9, "Cl": 30.9}}, "structure": {"cell": {"a": 6.562, "b": 6.73, "c": 6.97, "alpha": 89.91, "beta": 88.68, "gamma": 80.56}, "sites": [["Na", "2i", 0.2235, 0.1895, 0.0436], ["Cm", "2i", 0.2118, 0.7026, 0.4423], ["Cl", "2i", 0.0603, 0.4963, 0.7534], ["Cl", "2i", 0.0833, 0.9947, 0.7215], ["Cl", "2i", 0.4011, 0.7844, 0.1209], ["Cl", "2i", 0.4176, 0.3012, 0.3845]], "relaxed_in": "r²SCAN+rVV10", "starting_structure": "a guess, made by putting other elements into another crystal's structure, with its cell estimated from like compounds, by learned potentials and a fit to DFT's volumes"}, "ground_state": {"method": "r²SCAN+rVV10", "program": "our DFT code", "energy_above_hull_meV_per_atom": 23, "magnetic_order": "antiferromagnetic"}, "run_times": {"this_property": ["Our DFT code, r²SCAN+rVV10 single point with Bader charges (12 atoms, 144 k-points, spin-polarised): 80 s on 16 vCPUs (Intel Xeon)."]}}